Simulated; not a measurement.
{"series": "Slip in B2 RhAl", "what_changes": "the fault or slip", "about": "These values are gathered from the members' own records, and the series may have further members that aren't given here. A pair of members is compared in the methods that have both. The methods disagree on it if two put it in opposite orders, each by more than any stated margin, and it's otherwise too close to tell if one is within that margin. Signs are counted likewise. A percentage is null where the mean size is within the margin. Agreement between methods doesn't show that they're right.", "quantities": [{"quantity": "the highest energy on the straight path, in mJ/m²", "methods_and_checks": ["r²SCAN relaxed a member in the DFT code, with plane waves and PAW, and any other functional is a single point on that structure, scaled to its own volume but for HSE06 and TASK. The energy of slip hasn't been checked against measurements."], "members": [{"member": "slip by 1/2[1 -1 1] on (1 1 0)", "r2SCAN": 1314.0, "PBEsol": 1274.0, "RPBE": 1131.0, "LDA": 1322.0}, {"member": "slip by 1/2[1 1 -1] on (1 1 2)", "r2SCAN": 1567.0, "PBEsol": 1514.0, "RPBE": 1356.0, "LDA": 1570.0}, {"member": "slip by [0 0 1] on (1 0 0)", "r2SCAN": 1704.0, "PBEsol": 1659.0, "RPBE": 1410.0, "LDA": 1674.0}, {"member": "slip by [0 0 1] on (1 1 0)", "r2SCAN": 1561.0, "PBEsol": 1518.0, "RPBE": 1293.0, "LDA": 1550.0}], "agreement": {"margin": 5.0, "all methods": {"on_each_member's_sign": {"agree": 4, "disagree": 0}, "on_each_pair's_order": {"agree": 5, "disagree": 0, "too_close_to_tell": 1}}, "PBEsol against r2SCAN": {"on_each_member's_sign": {"agree": 4, "disagree": 0}, "on_each_pair's_order": {"agree": 5, "disagree": 0, "too_close_to_tell": 1}, "mean_difference": -45.2, "mean_absolute_difference_as_percent_of_the_mean_size": 2.9, "mean_absolute_difference_in_changes_between_members_as_percent_of_their_mean_size": 3.5}, "RPBE against r2SCAN": {"on_each_member's_sign": {"agree": 4, "disagree": 0}, "on_each_pair's_order": {"agree": 6, "disagree": 0}, "mean_difference": -239.0, "mean_absolute_difference_as_percent_of_the_mean_size": 15.6, "mean_absolute_difference_in_changes_between_members_as_percent_of_their_mean_size": 33.2}, "LDA against r2SCAN": {"on_each_member's_sign": {"agree": 4, "disagree": 0}, "on_each_pair's_order": {"agree": 6, "disagree": 0}, "mean_difference": -7.5, "mean_absolute_difference_as_percent_of_the_mean_size": 0.8, "mean_absolute_difference_in_changes_between_members_as_percent_of_their_mean_size": 10.9}}}]}